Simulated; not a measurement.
{"formula": "SrZr6O2F22", "space_group": "P6_3mc", "property": "a calculation that gave no result", "of": {"calculation": "the study of a defect", "settings": {"put": "Ni", "on": "Zr", "light": true}}, "method": {"name": "the study of a defect, for the crystal as relaxed in r²SCAN", "program": "VASP 6.6.1"}, "notes": ["The remaining notes are on the crystal's structure and ground state.", "The gap of a halide in r²SCAN is typically 25 to 35% too narrow, by our tests."], "structure": {"cell": {"a": 7.51, "c": 15.03}, "sites": [["Sr", "2b", "1/3", "2/3", 0.0069], ["Zr", "6c", 0.1731, 0.8269, 0.3751], ["Zr", "6c", 0.1791, 0.8209, 0.652], ["O", "2b", "1/3", "2/3", 0.3535], ["O", "2b", "1/3", "2/3", 0.6772], ["F", "2a", 0, 0, 0.3074], ["F", "6c", 0.1135, 0.8865, 0.118], ["F", "6c", 0.1244, 0.8756, 0.9275], ["F", "6c", 0.1971, 0.8029, 0.5148], ["F", "6c", 0.4918, 0.5082, 0.1143], ["F", "6c", 0.493, 0.507, 0.9114], ["F", "12d", 0.0019, 0.331, 0.7635]], "relaxed_in": "r²SCAN", "starting_structure": "a guess, made by putting other elements into another crystal's structure, and relaxing or resizing it with learned potentials"}, "ground_state": {"method": "r²SCAN", "program": "our DFT code", "energy_above_hull_meV_per_atom": 0, "magnetic_order": "none"}, "notes_on_the_results": {"notes": ["It was stopped before it finished."]}, "run_times": {"this_calculation": ["Our DFT code, r²SCAN single point (62 atoms, 18 k-points): 38 s on 4 vCPUs (AMD EPYC).", "Our DFT code, r²SCAN DFPT Γ-point phonons, permittivity and Born charges with their ground state (62 atoms, 18 k-points, further k-points of its own for the field's response): 4.3 min on 16 vCPUs (AMD EPYC).", "Our DFT code, HSE06 single point with band energies (62 atoms, 18 k-points, bands at 1 k-point): 3.6 min on 32 vCPUs (AMD EPYC).", "Our DFT code, r²SCAN single point with band energies (62 atoms, 32 k-points, bands at 4 k-points): 21 s on 16 vCPUs (AMD EPYC).", "pydefect, finite-size charge corrections, 12 runs: 2 to 4 s each on 4 vCPUs, summing to 33 s."]}}